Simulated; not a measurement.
{"formula": "Ba2AsAt", "space_group": "R-3m", "property": "relaxed structure and formation energy", "method": {"name": "r²SCAN+rVV10", "program": "our DFT code", "known_error": "On compounds with a large volume per atom in our tests, it missed measured formation enthalpies by 0.06 eV per atom and volumes by 1.7% on average."}, "notes": ["A learned potential took the relaxation's first steps, and DFT finished it. No distortion of lower symmetry was looked for, except any that an order of spins or orbitals brings, so the crystal may be unstable against one.", "The values with spin–orbit coupling rest on a further run, with no atom moved. All the others leave it out. In our tests on six compounds, our DFT code and VASP differed by 0.01 eV per atom on average in the coupling's effect on the formation energy.", "The hull is built from a list of measured and predicted phases of these elements, in the same method. Most of those were relaxed by a learned potential and then loosely by DFT, which in a few left the potential's cell as it was.", "Our list of phases has no other structure of this formula, so none was compared.", "Nearly all the compounds of At from which the hull is built are copies of like elements' compounds, so a missing competing phase is likelier than usual.", "Spin–orbit coupling, left out unless a result names it, is strong in At. In our r²SCAN tests it raised four astatides' formation energies by 0.2 eV per At atom, lowered KAtF₄'s by as much, and narrowed the astatides' gaps by up to 0.9 eV.", "Astatine has no stable isotope, so this crystal is radioactive.", "The gap in r²SCAN+rVV10 is typically 20 to 30% too narrow, by our tests."], "values": {"formation_energy_eV_per_atom": -1.657, "energy_above_hull_meV_per_atom": 0, "band_gap_eV": 1.47, "gap_is_direct": true, "least_direct_gap_eV": 1.47, "density_g_per_cm3": 5.47, "volume_Å3_per_atom": 42.48, "magnetic_order": "none", "formation_energy_with_spin_orbit_eV_per_atom": -1.602, "band_gap_with_spin_orbit_eV": 1.41, "least_direct_gap_with_spin_orbit_eV": 1.41, "dimensions_of_bonding": 3, "is_polar": false, "nearest_neighbours_Å": {"Ba–As": 3.26, "Ba–At": 3.76}, "neighbours": {"Ba": "3 As at 3.26 Å and 3 At at 3.76 Å [BaAs₃At₃ octahedron, angles 80 to 96°]", "As": "6 Ba at 3.26 Å", "At": "6 Ba at 3.76 Å"}, "lowest_mixture_of_other_formulas": [{"formula": "Ba8As5At", "space_group": "I-4", "share_of_atoms": 0.7, "formation_energy_eV_per_atom": -1.462, "structure_is_by_analogy": true}, {"formula": "BaAt2", "space_group": "Pnma", "share_of_atoms": 0.3, "formation_energy_eV_per_atom": -1.819, "structure_is_by_analogy": true}], "energy_above_that_mixture_meV_per_atom": -89}, "structure": {"cell": {"a": 4.831, "c": 25.221}, "sites": [["Ba", "6c", 0, 0, 0.2666], ["As", "3a", 0, 0, 0], ["At", "3b", 0, 0, 0.5]], "relaxed_in": "r²SCAN+rVV10", "before_relaxation": {"source": "a guess, made by putting other elements into another crystal's structure, with its cell estimated from like compounds, by learned potentials and a fit to DFT's volumes", "space_group": "R-3m", "cell": {"a": 4.888, "c": 25.283}, "sites": [["Ba", "6c", 0, 0, 0.2679], ["As", "3a", 0, 0, 0], ["At", "3b", 0, 0, 0.5]]}}, "notes_on_the_results": {"notes": ["Through its 3 As, Ba shares edges with 3 Ba, and corners with 9 Ba (Ba–As–Ba 96 to 180°). That count leaves out At.", "The formation energy is relative to bcc Ba, grey As and solid At₂ (a calculated form, as the solid has never been made).", "The relaxed crystal is itself among the listed phases, one built by analogy with a form of Ca₂AsI.", "No moments survive from a start with parallel spins.", "The band gap is direct, at the zone-boundary point k = (0, 0.5, 1). Here k is in the reciprocal axes of the conventional cell."]}, "run_times": {"relaxation_and_ground_state": ["The learned potential PET-MAD, first guess at the structure, which DFT may not use (4 atoms): 8 s on 4 vCPUs (AMD EPYC).", "Our DFT code, r²SCAN+rVV10 single point, 2 runs (4 atoms): 14 s (32 k-points) and 28 s (50 k-points, spin-polarised) on 4 vCPUs (Intel Xeon).", "Our DFT code, r²SCAN+rVV10 relaxation, 2 runs (4 atoms): 77 s (256 k-points, 6 steps) and 2.2 min (50 k-points, 15 steps) on 4 vCPUs (Intel Xeon).", "Our DFT code, r²SCAN+rVV10 single point with band energies, 2 runs (4 atoms, 64 k-points): 13 s (bands at 6 k-points) and 21 s (bands at 48 k-points) on 4 vCPUs (Intel Xeon).", "Our DFT code, r²SCAN+rVV10+SOC single point with band energies (4 atoms, 32 k-points, bands at 7 k-points): 52 s on 4 vCPUs (Intel Xeon).", "Together these used 23 vCPU-minutes."]}}